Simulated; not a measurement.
{"formula": "Ac3Re2O10", "space_group": "C2/m", "property": "orbital make-up of the electronic states", "method": {"name": "r²SCAN, with Löwdin's projections of the states", "program": "our DFT code", "known_error": "In our tests on 61 crystals, our DFT code and VASP agreed within 0.05 eV on a centre and 1 point on a share nine times in ten, but another choice of orbitals often changes a share by 10 to 60% of itself, and typically moves a centre by 0.1 eV, or by 0.3 for an early metal's d and 0.7 for a metal's p."}, "notes": ["Our DFT code projects the states on free atoms' orbitals, made orthogonal by Löwdin's method, and our own script averages over energy, so counts and shares are approximate.", "A shell's centre is the mean energy of the middle 80% of its filled states, over all its element's atoms, and its marks are the means around their 10% and 90% points. Its count includes its share of the bonds, so a formally empty shell has one too.", "What a shell has below the lowest energy that is counted, as in the 2s bands of N, O and F, is left out, so its count can be short.", "Energies are from the valence-band top, and states are counted down to −12 eV. A shell may have gaps between its marks, so its centre is a mean and needn't be a level. Weight in a distant band can pull a mark far out, and the centre too.", "The shares of the highest filled and the lowest empty state are means over any states that are degenerate with them. Those within 0.3 eV can differ, since a flatter band nearby can outweigh that state.", "The rest of the states lies in shells that aren't named, such as most elements' outer s, or in no orbital, as between the atoms. Most metals' empty p shells aren't projected on, so their neighbours' counts and shares take in part of that weight.", "The d shell of Ac is wide enough to take in part of the neighbours' states, so its weight in the filled states can be too high.", "The f shell of Ac is empty in the free atom, so its count is mixed in from other states, and its weight in the filled states depends much on the projection.", "These states are calculated without spin–orbit coupling, which would split Re 5d.", "The remaining notes are on the crystal's structure and ground state.", "r²SCAN can choose the wrong magnetic order, or give one to a crystal that really has none."], "caution": "The crystal's structure or ground state is in some doubt; see the notes after the results.", "values": {"filled_shells": {"Ac 6d": {"electrons_per_atom": 1.0, "centre_eV": -4.45, "lower_mark_eV": -6.8, "upper_mark_eV": -2.2}, "Ac 5f": {"electrons_per_atom": 0.4, "centre_eV": -3.86, "lower_mark_eV": -6.4, "upper_mark_eV": -2.1}, "Re 5d": {"electrons_per_atom": 4.2, "centre_eV": -5.62, "lower_mark_eV": -7.2, "upper_mark_eV": -1.1}, "O 2p": {"electrons_per_atom": 4.7, "centre_eV": -3.99, "lower_mark_eV": -6.6, "upper_mark_eV": -2.2}}, "shares_within_0.3_eV_of_the_valence_band_top_percent": {"Re 5d": 48, "O 2p": 42, "Ac 6d": 5, "Ac 5f": 1, "the rest": 4}, "shares_within_0.3_eV_of_the_conduction_band_bottom_percent": {"Re 5d": 54, "O 2p": 36, "Ac 6d": 6, "Ac 5f": 2, "the rest": 3}, "shares_of_the_highest_filled_state_percent": {"Re 5d": 48, "O 2p": 42, "Ac 6d": 5, "Ac 5f": 2, "the rest": 3}, "shares_of_the_lowest_empty_state_percent": {"Re 5d": 57, "O 2p": 31, "Ac 6d": 6, "Ac 5f": 2, "the rest": 4}}, "structure": {"cell": {"a": 8.1, "b": 8.084, "c": 7.252, "beta": 116.04}, "sites": [["Ac", "2a", 0, 0, 0], ["Ac", "4h", 0, 0.2579, 0.5], ["Re", "4i", 0.3658, 0, 0.8266], ["O", "4i", 0.1014, 0, 0.7226], ["O", "4i", 0.3223, 0, 0.5314], ["O", "4i", 0.3604, 0, 0.0976], ["O", "8j", 0.1345, 0.2706, 0.2092]], "relaxed_in": "r²SCAN", "starting_structure": "a guess, made by putting other elements into another crystal's structure, and relaxing or resizing it with learned potentials"}, "ground_state": {"method": "r²SCAN", "program": "our DFT code", "energy_above_hull_meV_per_atom": 0, "magnetic_order": "antiferromagnetic"}, "notes_on_the_results": {"notes": ["The remaining notes are on the crystal's structure and ground state.", "In r²SCAN, a gap as narrow as this crystal's is often half the real one, or less."]}, "run_times": {"this_property": ["Our DFT code, r²SCAN single point with density of states (30 atoms, 72 k-points, 480-point k-mesh for the density of states, spin-polarised): 3.0 min on 16 vCPUs (AMD EPYC)."]}}